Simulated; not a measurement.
{"series": "Substitutional Co at the 1/2⟨111⟩ edge dislocation in bcc elements", "what_changes": "the host", "about": "These values are gathered from the members' own records, and the series may have further members that aren't given here. A pair of members is compared in the methods that have both. The methods disagree on it if two put it in opposite orders, each by more than any stated margin, and it's otherwise too close to tell if one is within that margin. Signs are counted likewise. A percentage is null where the mean size is within the margin. Agreement between methods doesn't show that they're right.", "quantities": [{"quantity": "the binding energy at the best place found, in eV (positive for attraction)", "methods_and_checks": ["Plane-wave PAW DFT, on periodic arrays of dislocations 1 to 4 nm apart. PBEsol relaxed the structures, or RPBE those of Fe, Co and Ni, and the other methods are single points. This kind of calculation narrowly missed its check against measurements. r²SCAN gave 9 of 13 bindings within a factor of 1.5 (median error 18%), while H in Al, N in Fe, O in Ta and Ag in Al were 36 to 70% too weak. Differences between like cases had 13 of 16 signs right, but a median error of 53%, where 50% was allowed. That covers only the hosts Al, Fe, Ni, Cu, Ag, Ta and W."], "members": [{"member": "Fe", "note": "Its record lists doubts.", "RPBE": 0.0, "r²SCAN": -0.01}, {"member": "Nb", "PBEsol": 0.71, "r²SCAN": 0.56, "RPBE": 0.65}, {"member": "Ta", "PBEsol": 0.9, "r²SCAN": 0.78, "RPBE": 0.84}, {"member": "W", "PBEsol": 1.81, "r²SCAN": 1.48, "RPBE": 1.56}], "agreement": {"margin": 0.03, "r²SCAN against RPBE": {"on_each_member's_sign": {"agree": 3, "disagree": 0, "too_close_to_tell": 1}, "on_each_pair's_order": {"agree": 6, "disagree": 0}, "mean_difference": -0.06, "mean_absolute_difference_as_percent_of_the_mean_size": 7.9, "mean_absolute_difference_in_changes_between_members_as_percent_of_their_mean_size": 5.3}, "PBEsol against RPBE": {"on_each_member's_sign": {"agree": 3, "disagree": 0}, "on_each_pair's_order": {"agree": 3, "disagree": 0}, "mean_difference": 0.123, "mean_absolute_difference_as_percent_of_the_mean_size": 12.1, "mean_absolute_difference_in_changes_between_members_as_percent_of_their_mean_size": 20.9}}}]}